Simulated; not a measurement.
{"property": "the segregation of a surface solute to a step, and its effect on the step's energy", "crystal": "fcc Rh", "terrace": "(111)", "step": "the B step (close-packed, with a triangular microfacet)", "guest": "Cu", "series": ["Solutes at the B step (close-packed, with a triangular microfacet) on Rh(111), by the guest", "Cu as a solute at steps, by the surface and its step"], "method": "Plane-wave PAW DFT in VASP 6.6.1, in r²SCAN+rVV10, PBEsol and RPBE, with the datasets Cu and Rh (made for PBE), a cutoff of 400 eV and 0.3 eV of first-order Methfessel–Paxton smearing, from which the energies are extrapolated to none. In rVV10, b is 11.95. PBEsol relaxed the atoms, keeping their symmetry, until no force passed 0.018 eV/Å, with rough real-space projectors and 8 k-points in the whole zone. Each method's energy is a single point on that structure, stretched to the method's own bulk lattice, on 18 k-points in PBEsol and as dense a mesh in the others. The runs have no spin. There is no spin–orbit, zero-point or thermal term. No reconstruction was tried, though some real faces and edges have one. The slab is a (332) vicinal face of 81 atoms, about 5 layers thick with its lowest 39 atoms held, whose terraces are 12.3 Å wide. It has one guest in each 8.0 Å along the steps. All sites share that cell and k-mesh, and the single points have a dipole correction.", "definitions": "The guest took the place of one Rh atom in the top layer: in the terrace's middle, in the step's edge, or in its foot, which is the lower terrace's first bare row. It was also added against the step, where the next row would begin, and in each sort of hollow in the terrace's middle. Those slabs have one more Rh atom, which is counted at the bulk metal's energy, as if it came from a kink. Deeper sites, kinks and pairs of guests weren't tried, and any of them may lie lower. The binding is the lowest energy in the terrace's middle less the lowest at the step, so a positive one means that the guest gathers at steps. The ratio of occupancies is the Boltzmann factor of that alone, for dilute guests in equilibrium. The change in the step's energy is for moving one guest from the terraces to each 8.0 Å of step. Distances are PBEsol's, with the edge and the terrace's plane taken at the unrelaxed sites, and neighbours' coordinates are along the step, across it towards the lower terrace, and up from the terrace. A change in the work function is from the clean slab's, is converged only to about 0.04 eV, and is left out where a run's density hadn't settled enough for that.", "known_errors": "This method missed our check against 30 observations of whether a guest gathers at steps, which asked it to beat always guessing steps. The sign of r²SCAN+rVV10's binding was right in 27 of the 29 that it was run on, and PBEsol's and RPBE's in 28 of 30, exactly as many as by that guess. Every wrong sign was that of a binding within about 0.06 eV of zero, and r²SCAN+rVV10's for Fe in Pt compared unlike magnetic states. The test is weak: only two of the observed guests stay on terraces, several were seen as rows and not as single atoms, and it doesn't test the binding's size. Those counts are for our usual k-mesh. On a denser one, r²SCAN+rVV10's binding of S on Cu(100) goes from just under zero to 0.02 eV, which makes that sign wrong too. The cell's size is the largest numerical error that we found. In PBEsol tests of guests on Cu, Mo and Ru, terraces about 1.5 times as wide moved the binding by 0.01 to 0.12 eV, which is 5 to 40% of those over 0.1 eV. From five to seven layers, that of Cu in Mo ranged from 0.30 to 0.35 eV. From five to eight, that of In in Cu fell from 0.13 to 0.09 eV, though on a denser k-mesh only from 0.11 to 0.10. Denser meshes moved four guests' bindings by at most 0.02 eV (17%), but that of S on a thinner slab of Cu(100) from 0.03 to 0.06 eV. For 40 guests on Cu and Ag that we chose for their sensitivity to the mesh, one 1.4 times as dense each way as our usual one moved the bindings by a median of 0.03 eV and by at most 0.05 eV, and those over 0.1 eV by 4 to 30%. On Al, a mesh 1.7 times as dense each way as our usual one moved them by up to 0.05 eV, which took that of Ag from 0.25 to 0.20 eV (20%). Relaxing in each method moved those of In and O on Cu, which have no spin, by under 0.01 eV (5%). In r²SCAN+rVV10 it lowered that of Mo in Cu, whose moment differs between methods, by 0.03 eV (19%). Randomly moved starts found no lower site in four cases.", "binding_to_the_step_eV": {"r²SCAN+rVV10": 0.23, "PBEsol": 0.26, "RPBE": 0.2}, "agreement": "The methods agree on its sign, and their range is 26% of their mean.", "energies_relative_to_that_in_the_terrace_eV": {"in the edge": {"r²SCAN+rVV10": -0.23, "PBEsol": -0.26, "RPBE": -0.2}, "in the foot": {"r²SCAN+rVV10": 0.29, "PBEsol": 0.34, "RPBE": 0.29}, "added against the step": {"r²SCAN+rVV10": 0.0, "PBEsol": -0.05, "RPBE": -0.03}, "added on the terrace": {"r²SCAN+rVV10": 0.7, "PBEsol": 0.67, "RPBE": 0.51}}, "lowest_at_the_step": {"r²SCAN+rVV10": "in the edge", "PBEsol": "in the edge", "RPBE": "in the edge"}, "check_of_the_k_mesh": "On the relaxations' mesh, which is about 1.5 times as coarse each way, PBEsol's binding changes by +9 meV (4%), and its energies relative to the terrace by up to 15 meV. The values' own mesh usually errs by much less.", "log10_of_the_ratio_of_the_best_step_site's_occupancy_to_the_best_terrace_site's": {"25 °C": {"r²SCAN+rVV10": 3.9, "PBEsol": 4.4, "RPBE": 3.4}, "200 °C": {"r²SCAN+rVV10": 2.5, "PBEsol": 2.8, "RPBE": 2.1}, "400 °C": {"r²SCAN+rVV10": 1.7, "PBEsol": 1.9, "RPBE": 1.5}}, "change_in_the_step's_energy_at_this_coverage_meV_per_ang": {"r²SCAN+rVV10": -29, "PBEsol": -32, "RPBE": -25}, "clean_step_energy_from_thicker_slabs_meV_per_ang": {"r²SCAN+rVV10": 191, "PBEsol": 195, "RPBE": 148}, "sites": [{"site": 1, "place": "in the terrace", "nearest_atoms": "6 Rh of the terrace at 2.65 to 2.68 Å and 3 Rh beneath the surface at 2.66 to 2.67 Å", "above_the_terrace's_plane_ang": -0.01, "energy_relative_to_that_in_the_terrace_eV": {"r²SCAN+rVV10": 0.0, "PBEsol": 0.0, "RPBE": 0.0}, "neighbours_from_the_guest_ang": ["Rh 1.34 -2.29 -0.04", "Rh -1.34 -2.29 -0.04", "Rh 1.32 0.76 -2.18", "Rh -1.32 0.76 -2.18", "Rh 0.00 -1.54 -2.18", "Rh 1.33 2.32 -0.06", "Rh -1.33 2.32 -0.06", "Rh 2.68 0.00 -0.06", "Rh -2.68 0.00 -0.06"]}, {"site": 2, "place": "in the edge", "nearest_atoms": "1 Rh beneath the surface at 2.56 Å, 2 Rh of the foot at 2.60 Å, 2 Rh of the terrace at 2.61 Å and 2 Rh of the edge at 2.69 Å", "beyond_the_edge_ang": -0.11, "above_the_edge_ang": -0.11, "energy_relative_to_that_in_the_terrace_eV": {"r²SCAN+rVV10": -0.23, "PBEsol": -0.26, "RPBE": -0.2}, "neighbours_from_the_guest_ang": ["Rh 0.00 -1.45 -2.11", "Rh -1.33 0.90 -2.04", "Rh 1.33 0.90 -2.04", "Rh -1.33 -2.25 0.03", "Rh 1.33 -2.25 0.03", "Rh 2.69 -0.02 0.00", "Rh -2.69 -0.02 0.00"]}, {"site": 3, "place": "in the foot", "nearest_atoms": "2 Rh of the edge at 2.60 Å, 2 Rh of the terrace at 2.63 Å, 5 Rh beneath the surface at 2.65 to 2.73 Å and 2 Rh of the foot at 2.68 Å", "beyond_the_edge_ang": 0.83, "above_the_edge_ang": -2.16, "energy_relative_to_that_in_the_terrace_eV": {"r²SCAN+rVV10": 0.29, "PBEsol": 0.34, "RPBE": 0.29}, "neighbours_from_the_guest_ang": ["Rh 1.31 -0.94 2.03", "Rh -1.31 -0.94 2.03", "Rh 1.33 2.27 -0.06", "Rh -1.33 2.27 -0.06", "Rh 1.34 0.68 -2.19", "Rh -1.34 0.68 -2.19", "Rh 2.68 -0.02 0.02", "Rh -2.68 -0.02 0.02", "Rh 0.00 -1.62 -2.19", "Rh 1.33 -2.38 -0.05", "Rh -1.33 -2.38 -0.05"]}, {"site": 4, "place": "added against the step", "nearest_atoms": "1 Rh of the foot at 2.46 Å, 2 Rh of the terrace at 2.58 Å and 2 Rh of the edge at 2.61 Å", "beyond_the_edge_ang": 2.15, "above_the_edge_ang": -0.2, "energy_relative_to_that_in_the_terrace_eV": {"r²SCAN+rVV10": 0.0, "PBEsol": -0.05, "RPBE": -0.03}, "neighbours_from_the_guest_ang": ["Rh 0.00 -1.40 -2.01", "Rh -1.34 0.94 -1.99", "Rh 1.34 0.94 -1.99", "Rh -1.34 -2.23 0.11", "Rh 1.34 -2.23 0.11"]}, {"site": 5, "place": "added on the terrace, in an fcc hollow", "nearest_atoms": "3 Rh of the terrace at 2.46 to 2.47 Å", "above_the_terrace's_plane_ang": 1.84, "energy_relative_to_that_in_the_terrace_eV": {"r²SCAN+rVV10": 0.7, "PBEsol": 0.67, "RPBE": 0.51}, "neighbours_from_the_guest_ang": ["Rh 1.37 0.78 -1.89", "Rh -1.37 0.78 -1.89", "Rh 0.00 -1.60 -1.88"]}, {"site": 6, "place": "added on the terrace, in an hcp hollow", "nearest_atoms": "3 Rh of the terrace at 2.47 Å", "above_the_terrace's_plane_ang": 1.84, "energy_above_this_place's_lowest_in_the_relaxations_eV": {"PBEsol": 0.02}}], "clean_slab_in_PBEsol": {"work_function_eV": 5.08, "atom_of_the_terrace": {"neighbours_within_3.2_ang": 9, "filled_d_states'_centre_relative_to_the_Fermi_level_eV": -2.54}, "atom_of_the_foot": {"neighbours_within_3.2_ang": 11, "filled_d_states'_centre_relative_to_the_Fermi_level_eV": -2.91}, "atom_of_the_edge": {"neighbours_within_3.2_ang": 7, "filled_d_states'_centre_relative_to_the_Fermi_level_eV": -2.35}}, "bulk_lattices_ang": {"r²SCAN+rVV10": {"a": 3.795}, "PBEsol": {"a": 3.774}, "RPBE": {"a": 3.848}}, "doubts": ["This metal is nearly magnetic, and spin wasn't tried, so r²SCAN+rVV10's values may not be of its lowest state."], "run_times": ["r²SCAN+rVV10 fit of a bulk lattice, in VASP (1 atoms): 94 s on 16 vCPUs (AMD EPYC).", "PBEsol fit of a bulk lattice, in VASP (1 atoms): 28 s on 16 vCPUs (Intel Xeon).", "RPBE fit of a bulk lattice, in VASP (1 atoms): 28 s on 16 vCPUs (AMD EPYC).", "PBEsol relaxation of a slab, in VASP (27 atoms): 753 s on 16 vCPUs (AMD EPYC).", "PBEsol relaxation of a slab, in VASP, 6 runs (81 to 82 atoms): 795 to 1,262 s each on 32 vCPUs (AMD EPYC).", "PBEsol single point of a slab, in VASP, 7 runs (81 to 82 atoms): 611 to 1,121 s each on 32 vCPUs (AMD EPYC, Intel Xeon).", "r²SCAN+rVV10 single point of a slab, in VASP, 5 runs (81 to 82 atoms): 1,142 to 2,941 s each on 32 vCPUs (AMD EPYC, Intel Xeon).", "RPBE single point of a slab, in VASP, 5 runs (81 to 82 atoms): 665 to 1,620 s each on 32 vCPUs (AMD EPYC)."]}